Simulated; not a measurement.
{"formula": "As16Te3", "space_group": "R-3m", "property": "orbital make-up of the electronic states", "method": {"name": "r²SCAN+rVV10, with Löwdin's projections of the states", "program": "our DFT code", "known_error": "In our tests on 61 crystals, our DFT code and VASP agreed within 0.05 eV on a centre and 1 point on a share nine times in ten, but another choice of orbitals often changes a share by 10 to 60% of itself, and typically moves a centre by 0.1 eV, or by 0.3 for an early metal's d and 0.7 for a metal's p."}, "notes": ["Our DFT code projects the states on free atoms' orbitals, made orthogonal by Löwdin's method, and our own script averages over energy, so counts and shares are approximate.", "A shell's centre is the mean energy of the middle 80% of its filled states, over all its element's atoms, and its marks are the means around their 10% and 90% points. Its count includes its share of the bonds, so a formally empty shell has one too.", "Energies are from the Fermi level, and states are counted down to −17 eV. A shell may have gaps between its marks, so its centre is a mean and needn't be a level. Weight in a distant band can pull a mark far out, and the centre too.", "Densities of states are of both spins, and are converged to about 5%, except beside narrow peaks and in dips. Those at the Fermi level are averaged over about 0.1 eV, so beside a steep edge they take in its tail.", "The rest of the states lies in shells that aren't named, such as most elements' outer s, or in no orbital, as between the atoms.", "These states are calculated without spin–orbit coupling, which would split Te 5p."], "values": {"filled_shells": {"As 4s": {"electrons_per_atom": 1.8, "centre_eV": -11.26, "lower_mark_eV": -14.4, "upper_mark_eV": -4.6}, "As 4p": {"electrons_per_atom": 3.2, "centre_eV": -4.27, "lower_mark_eV": -9.9, "upper_mark_eV": -1.7}, "Te 5s": {"electrons_per_atom": 1.9, "centre_eV": -11.76, "lower_mark_eV": -14.3, "upper_mark_eV": -6.8}, "Te 5p": {"electrons_per_atom": 4.0, "centre_eV": -3.52, "lower_mark_eV": -7.8, "upper_mark_eV": -1.1}}, "states_at_the_fermi_level_per_eV_per_atom": 0.094, "mean_states_per_eV_per_atom_in_ranges_from_the_fermi_level": {"−1.5 to 0 eV": 0.25, "−0.3 to 0 eV": 0.07, "0 to 0.3 eV": 0.18, "0 to 1.5 eV": 0.51}, "shares_at_the_fermi_level_percent": {"As 4p": 69, "As 4s": 15, "Te 5p": 11, "Te 5s": 1, "the rest": 5}, "states_at_the_fermi_level_per_eV_per_atom_of_its_element": {"As 4s": 0.016, "As 4p": 0.077, "Te 5s": 0.007, "Te 5p": 0.063}}, "structure": {"cell": {"a": 3.826, "c": 105.458}, "sites": [["As", "6c", 0, 0, 0.0619], ["As", "6c", 0, 0, 0.1067], ["As", "6c", 0, 0, 0.1607], ["As", "6c", 0, 0, 0.2055], ["As", "6c", 0, 0, 0.2594], ["As", "6c", 0, 0, 0.315], ["As", "6c", 0, 0, 0.4282], ["As", "6c", 0, 0, 0.473], ["Te", "3a", 0, 0, 0], ["Te", "6c", 0, 0, 0.3675]], "relaxed_in": "r²SCAN+rVV10", "starting_structure": "a guess, made by putting other elements into another crystal's structure, and relaxing or resizing it with learned potentials"}, "ground_state": {"method": "r²SCAN+rVV10", "program": "our DFT code", "energy_above_hull_meV_per_atom": 31, "magnetic_order": "none"}, "notes_on_the_results": {"notes": ["Within 1.5 eV of the Fermi level the density of states, per eV and atom and averaged over about 0.1 eV, is highest (0.76) at +1.00 eV. Within 1.5 eV of the Fermi level it is lowest (0.062) at −0.15 eV."]}, "run_times": {"this_property": ["Our DFT code, r²SCAN+rVV10 single point with density of states (19 atoms, 11×11×11 k-mesh, 20×20×20 k-mesh for the density of states): 7.0 min on 16 vCPUs (AMD EPYC)."]}}